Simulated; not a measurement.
{"series": "Local modes of Si_Hf–W_Hf(+1) across hosts", "what_changes": "the host", "about": "These values are gathered from the members' own records, and the series may have further members that aren't given here. A pair of members is compared in the methods that have both. The methods disagree on it if two put it in opposite orders, each by more than any stated margin, and it's otherwise too close to tell if one is within that margin. Signs are counted likewise. A percentage is null where the mean size is within the margin. Agreement between methods doesn't show that they're right.", "quantities": [{"quantity": "the harmonic wavenumber of the highest local vibrational mode of the defect's light atoms and their neighbours, in cm⁻¹", "methods_and_checks": ["Plane-wave PAW DFT in VASP, by finite displacements, in cells of 64 to 224 sites. Each method relaxes the defect itself, on one fixed lattice. A mode counts as local only outside the host's phonon bands, so a defect with none may still vibrate faster than one whose mode lies in a gap between them. Another method's value is for the mode that is highest in r²SCAN, though it may not be that method's own highest. It's r²SCAN's value times their ratio, which may be from a smaller cell or fewer k-points. A small v is a vacancy. For modes of heavier atoms, r²SCAN passed a check against 45 measured lines in semiconductors, with none in an oxide. It found no mode for one. Its harmonic values of the rest were 2.0% off on average and 9% at worst, and its changes between defects in one host were 8% off, with the right sign in 269 of the 270 that were over 3%. HSE06 was about 2% off, and PBEsol and RPBE 3 to 4% too low."], "members": [{"member": "Hf₀.₅Zr₀.₅O₂ in hafnia's polar orthorhombic form, with Hf and Zr in alternate (001) planes", "note": "In r²SCAN it lies 13% above the host's phonon bands. The light atom with the largest share is Si (28%), which is nearest to O at 1.64 Å and O at 1.67 Å.", "r²SCAN": 887.0, "HSE06": 898.0, "PBEsol": 850.0, "RPBE": 827.0}, {"member": "monoclinic HfO₂", "note": "In r²SCAN it lies 16% above the host's phonon bands. The light atom with the largest share is Si (19%), which is nearest to O at 1.64 Å and O at 1.66 Å.", "r²SCAN": 949.0, "HSE06": 948.0, "PBEsol": 919.0, "RPBE": 934.0}], "agreement": {"margin": 10.0, "all methods": {"on_each_member's_sign": {"agree": 2, "disagree": 0}, "on_each_pair's_order": {"agree": 1, "disagree": 0}}, "HSE06 against r²SCAN": {"on_each_member's_sign": {"agree": 2, "disagree": 0}, "on_each_pair's_order": {"agree": 1, "disagree": 0}, "mean_difference": 5.0, "mean_absolute_difference_as_percent_of_the_mean_size": 0.7, "mean_absolute_difference_in_changes_between_members_as_percent_of_their_mean_size": 19.4}, "PBEsol against r²SCAN": {"on_each_member's_sign": {"agree": 2, "disagree": 0}, "on_each_pair's_order": {"agree": 1, "disagree": 0}, "mean_difference": -33.5, "mean_absolute_difference_as_percent_of_the_mean_size": 3.6, "mean_absolute_difference_in_changes_between_members_as_percent_of_their_mean_size": 11.3}, "RPBE against r²SCAN": {"on_each_member's_sign": {"agree": 2, "disagree": 0}, "on_each_pair's_order": {"agree": 1, "disagree": 0}, "mean_difference": -37.5, "mean_absolute_difference_as_percent_of_the_mean_size": 4.1, "mean_absolute_difference_in_changes_between_members_as_percent_of_their_mean_size": 72.6}}}]}